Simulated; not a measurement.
{"reaction": "NbI5 + SiHCl3 → Nb(SiCl3)I4 + HI", "what": "Silylation in the gas: the SiCl3 of SiHCl3 takes the place of I on Nb, and that leaves with its H.", "about": "One reaction of two uncharged molecules in the gas. The first is a precursor for atomic layer or chemical vapour deposition, a fragment of one or the product of its earlier exchanges, and the other a co-reactant, etchant, by-product or radical that it may meet. Such reactions run where doses overlap, and are only analogues of those on a surface. The reaction was listed by rule, so the same pair may react faster in another way, and its molecules may never have been made. Each is taken as a monomer, though some, such as BH3 and many of Al's, dimerise. Formulas show which atoms are joined, and no multiple bonds.", "method": {"program": "PySCF 2.15.1, in Gaussian basis sets with density fitting. Elements beyond Kr have scalar-relativistic core potentials, and lighter ones no relativity.", "search": "The learned potential OrbMol-v2 searched each molecule's shapes, conformers and spins. It sought the path from random guesses with the bonds half made, and by drawing the free molecules together, and followed each saddle down on both sides. Isomers of one complex are taken to interconvert freely.", "structures": "The lowest few forms of each molecule and the lowest path's saddles were relaxed in ωB97X-D3(BJ), in def2-TZVP with def2-SVP on C and H. So were that path's intermediates, and the reactants' complex and the deepest one where the potential binds them by over 34 kJ/mol, in one whole spin. That functional also gave the harmonic vibrations (by finite differences), the dipoles, the Mayer bond orders and the Hirshfeld charges, whose free atoms are spherical, spin-restricted Hartree–Fock ones.", "energies": "Single points on those structures in def2-TZVPD, with no counterpoise correction. ωB97M-V is the main method, and each molecule has the spin that is lowest in it. Open shells are unrestricted, and so is a singlet saddle, pair's complex or molecule with a partly filled d shell, where ωB97X-D3(BJ) finds that lower. Those states were tested for stability only in that functional, from which the others start. The d⁰ molecules of Cr, Ru and Os were tested too, unless a doubt says otherwise, but are taken as open shells only where all four functionals prefer that by 8 kJ/mol or more, since exact exchange favours it. Other singlet molecules are restricted and untested. r²SCAN has no exact exchange, and usually puts barriers too low. Spin–orbit coupling is left out, but for the levels of free O, OH and halogen atoms, which are from separate first-order PBE0 runs in our DFT code.", "thermal_terms": "Ideal gases at 1 bar, of rigid rotors with unscaled harmonic vibrations, each in one conformer. The entropy of modes under about 100 cm⁻¹ is damped by Grimme's formula. All the methods share these terms.", "rates": "Transition-state theory from the free reactants over each saddle, with Eckart's tunnelling. That is in series with their meeting, as hard spheres 5 Å across, and with the products' parting, by detailed balance with such a meeting (or for a single product, with its falling apart at kT/h). They're forward rates, in the limit of high pressure, with any complex in a steady state. An error of 10 kJ/mol changes one eightfold at 300 °C. The shared entropies' error can be tenfold too, and isn't in the spread."}, "known_errors": ["Against measurements on small molecules, ωB97M-V missed three of our five marks. Its reaction enthalpies are off by 7 kJ/mol on average (8%) in 27 cases with no transition metal, which passed, and by 20 (24%) in 14 with one, which missed. Its 16 rates of abstraction are off threefold on average, which passed. Its 12 other rates are off twentyfold, and their changes between like cases by 106%, which missed. The worst are its only two of transition metals: Ti(NMe2)4 with NH3 is ten million times too slow, for no known reason, and Fe(CO)4 with H2, which changes spin, 20,000 times too fast. Its 20 activation energies are off by 7 kJ/mol (42%), which missed. In that order CCSD(T), which lacks that Ti case, is off by 6%, 16%, elevenfold, eightfold and 21%. Four more cases have no calculated rate. Nearly all the rates are of silanes and germanes, and none is of Mo, W, Ru, Rh or Ir, nor of an exchange between centres, a silylation, an addition to an oxo or a transfer of O.", "In 47 random cases with a rate, most of them small, a separate search from other random starts gave one over ten times higher in 1 (2%), by 300,000 times, and over ten times lower in 2.", "DFT refines only the potential's lowest saddle for a stage, unless that fails. "], "molecules": {"NbI5": {"spin": "singlet", "reacting_bonds": ["Nb–I 2.60 Å, order 1.27"], "charges_e": ["Nb +0.46"], "dipole_D": 0.14, "symmetry_number": 6}, "SiHCl3": {"spin": "singlet", "reacting_bonds": ["H–Si 1.47 Å, order 0.94"], "dipole_D": 0.83, "symmetry_number": 3}, "Nb(SiCl3)I4": {"spin": "singlet", "reacting_bonds": ["Nb–Si 2.58 Å, order 0.92"], "charges_e": ["Nb +0.40"], "dipole_D": 1.98, "symmetry_number": 2}, "HI": {"spin": "singlet", "reacting_bonds": ["H–I 1.61 Å, order 0.99"], "dipole_D": 0.51, "symmetry_number": 1}}, "reaction_enthalpy_at_298_K_kJ_mol": {"ωB97M-V": 74.8, "PW6B95-D3(BJ)": 79.2, "PBE0-D3(BJ)": 78.6, "r²SCAN-D4": 93.8, "range": "19.0 kJ/mol, 23% of their mean size", "signs": "agree"}, "of_which_zero_point_kJ_mol": -7.9, "reaction_entropy_at_298_K_J_mol_K": -24.6, "ωB97M-V_reaction_free_energy_at_1_bar_kJ_mol": {"100 °C": 84.6, "200 °C": 87.8, "300 °C": 90.9, "400 °C": 94.0}, "paths": [{"whole_spin": "singlet", "tries": 192, "path": "The lowest found. A lower one may exist.", "stages": [{"saddle_between": "the reactants' complex and the products' complex, by descents in DFT", "imaginary_mode_cm-1": "64i", "enthalpy_over_the_free_reactants_at_298_K_kJ_mol": {"ωB97M-V": 101.0, "PW6B95-D3(BJ)": 82.9, "PBE0-D3(BJ)": 82.0, "r²SCAN-D4": 103.6, "range": "21.6 kJ/mol, 23% of their mean size", "signs": "agree"}, "of_which_zero_point_kJ_mol": -4.3, "entropy_at_298_K_J_mol_K": -193.4, "parting": ["Nb–I 3.32 Å, order 0.44", "H–Si 1.92 Å, order 0.13"], "forming": ["Nb–Si 2.69 Å, order 0.78", "H–I 1.71 Å, order 0.63"], "other_bonds_between_the_two": ["Nb–Cl 3.28 Å, order 0.15"], "charge_on_the_first_reactants_atoms_e": 0.11, "structure_Å": "Nb 0.00 0.00 0.00; I 0.60 1.87 1.69; I 2.42 -0.83 -0.35; I -2.92 1.39 0.76; I -0.13 1.42 -2.19; I -0.69 -1.89 1.66; Cl -3.31 -2.50 -0.53; Si -1.92 -1.29 -1.39; H -2.14 0.17 -0.17; Cl -2.96 -0.45 -2.93; Cl -0.40 -2.44 -2.16"}]}], "rates": {"°C": [100, 200, 300, 400], "log10_rate_constant_cm3_per_molecule_and_s": {"ωB97M-V": [-30.8, -27.7, -25.7, -24.3], "PW6B95-D3(BJ)": [-28.3, -25.7, -24.1, -22.9], "PBE0-D3(BJ)": [-28.1, -25.6, -24.0, -22.8], "r²SCAN-D4": [-31.1, -28.0, -25.9, -24.5], "range": [3.0, 2.4, 1.9, 1.7]}, "ωB97M-V_log10_chance_per_collision": [-21.1, -18.1, -16.1, -14.7], "ωB97M-V_limited_at_300_°C_by": "a saddle", "ωB97M-V_tunnelling_factor_at_the_highest_saddle": [1.0, 1.0, 1.0, 1.0]}, "run_times": ["search over shapes, conformers and spins, with the learned potential OrbMol-v2, 4 runs (2 to 9 atoms): 7 to 27 s each on 4 vCPUs (AMD EPYC, Intel Xeon).", "ωB97X-D3(BJ) relaxations and vibrations, and single points in four functionals, in PySCF, 2 runs (5 to 6 atoms): 83 to 2,190 s each on 8 vCPUs (AMD EPYC, Intel Xeon).", "ωB97X-D3(BJ) relaxations and vibrations, and single points in four functionals, in PySCF (9 atoms): 4,550 s on 16 vCPUs (AMD EPYC).", "ωB97X-D3(BJ) relaxations and vibrations, and single points in four functionals, in PySCF (2 atoms): 11 s on 4 vCPUs (AMD EPYC).", "search for a reaction's path, with the learned potential OrbMol-v2, 2 runs (11 atoms): 213 to 410 s each on 16 vCPUs (AMD EPYC).", "ωB97X-D3(BJ) saddle search and vibrations, and single points in four functionals, in PySCF (11 atoms): 6,438 s on 32 vCPUs (AMD EPYC)."]}